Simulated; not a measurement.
{"title": "Ordered monolayers of R–PO(OH)₂ (R = dodecyl) on bare β-Mo₂N(001)", "method": "Plane-wave PAW DFT in VASP 6.6.1, at 0 K with no vibrations. rev-vdW-DF2 relaxed the structures, and r²SCAN+rVV10, optB88-vdW and BEEF-vdW are single points on those. The three vdW-DFs use VASP's recommended PAW datasets at 500 eV, and r²SCAN+rVV10 harder ones at 600 eV. The single points have real-space projectors, a dipole correction and on a metal a finer mesh of k-points than the relaxations. Smearing is Gaussian, of 0.15 eV on a metal and otherwise 0.03, and energies are extrapolated to none. At each density, rigid molecules with extended chains were packed from random starts, the learned potential PET-MAD-S with D3 relaxed and varied the best of those, and DFT relaxed the lowest few. The free molecule is the lowest of up to four conformers, with its chain extended. A second search on the potential began from the lowest arrangements of the heads and their protons that it had found with ethyl tails.", "known_errors": "This kind of calculation missed our marks against measured monolayers, each of which was compared at its measured density, or else at the one with the lowest energy per molecule. For 33 layers the change of work function was off by 0.5 to 0.6 eV (69 to 87%, by the functional), mostly too negative, which is about as poor as guessing one value. Only 8 of those were measured from a clean face, and there rev-vdW-DF2 was off by 0.4 eV (56%). The tilts of 22 were off by 23° (109%), mostly too large. The thicknesses of 13 were off by 18%, and the densities of 18 by 19%, both mostly too small. The energies are unchecked. A second, harder search of 55 random layers found a packing over 0.1 eV lower for 3 of them, by up to 0.3 eV (16%). It moved their changes of work function, which depend strongly on the packing, by about 0.14 eV (12%) on average, and by up to 1.6 eV. Finer k-points moved 16 layers' energies by at most 0.02 eV (0.3% on average). The layer is a perfect crystal with at most three molecules in its cell, on a flat face. So small a cell can space the heads unevenly, which overstates a layer's crowding. A real layer has disordered chains, domains and pinholes, and may rebuild the face, as thiolates do on Cu, Ag and Au by binding adatoms. The search started from the stated form of the head, with acidic protons free to move, so another form may be lower. No barrier to forming the layer, or to its falling apart, was calculated. The energies leave out the entropy that a gas loses on binding, and any solvent, so they don't by themselves say which density forms. ", "face": {"name": "bare β-Mo₂N(001)", "made": "The slab was cut from the bulk crystal, with 4 atomic layers. The lowest 2 are held at the bulk's places. The best arrangements from annealing with the learned potential PET-MAD-S were at most 0.01 eV lower in DFT. It keeps the lattice constants of r²SCAN+rVV10, and was relaxed again in each layer's own cell.", "caveat": "In r²SCAN+rVV10 this slab is slightly lower with weak magnetic moments, which may be an artefact of the functional. The values here are with no spin.", "known_error": "The values are for the face as it was prepared, unless a doubt says otherwise. "}, "molecule": {"formula": "C₁₂H₂₇O₃P", "smiles": "OP(=O)(O)CCCCCCCCCCCC", "R": "dodecyl"}, "equation": "R–PO(OH)₂ → RPO₃H* + ½ H₂", "notation": "* marks what is on the face, and a negative energy is downhill from the clean face and the gas. A tilt is from the face's normal, and the thickness runs from the clean face's highest atom to each molecule's highest, both other than H, and is averaged over the cell's molecules. The change of work function is that of the vacuum level over the face, against that under the slab.", "layers": [{"molecules_per_nm²": 3.69, "area_per_molecule_Å²": 27.1, "molecules_in_the_cell": 2, "k_points": "5×7", "energy_of_the_equation_per_molecule_eV": {"rev-vdW-DF2": -4.07, "r²SCAN+rVV10": -4.34, "optB88-vdW": -4.6}, "energy_per_area_in_rev-vdW-DF2_eV_per_nm²": -15.0, "work_function_of_the_clean_slab_eV": {"rev-vdW-DF2": 4.14, "r²SCAN+rVV10": 3.8, "optB88-vdW": 4.15, "BEEF-vdW": 4.06}, "tilt_of_each_tail_degrees": [47, 46], "thickness_Å": 13.4, "gauche_bonds_within_the_cell's_tails": 0, "each_molecule's_bonds_to_the_face_Å": ["O–Mo 2.13, O–Mo 2.14, O–Mo 2.20", "O–Mo 2.14, O–Mo 2.17, O–Mo 2.24"], "packings_relaxed_with_the_potential": 236, "DFT's_other_packings_above_it_eV_per_molecule": [0.1, 0.14, 0.19], "doubts": ["Some of these results are doubtful; see the notes after them."], "notes_on_the_results": {"doubts": ["Protons moved as it relaxed. In each cell the molecules have given 1 to the face, where by the equation they give none. The values are of the relaxed structure."]}}], "structure_of_one_layer": {"molecules_per_nm²": 3.69, "cell_Å": [[-3.004, 9.011, 0.0], [-6.007, 0.0, 0.0], [0.0, 0.0, 42.0]], "atoms_Å": ["Mo -6.01 3.00 1.00 held", "N -1.50 1.50 1.11 held", "Mo 0.00 0.00 1.22 held", "Mo -4.51 1.50 2.97 held", "N -3.00 0.00 3.09 held", "Mo -7.51 7.51 3.20 held", "Mo -0.02 0.01 5.05", "N -4.51 7.51 5.03", "Mo -3.01 6.00 5.30", "Mo -7.48 7.54 6.91", "N -6.03 5.97 7.22", "Mo -4.47 7.43 7.10", "Mo -3.00 0.00 1.00 held", "N -7.51 7.51 1.11 held", "Mo -6.01 6.01 1.22 held", "Mo -4.51 7.51 2.97 held", "N -3.00 6.01 3.09 held", "Mo -4.51 4.51 3.20 held", "Mo -5.98 6.00 5.14", "N -1.50 4.50 5.10", "Mo -6.00 3.02 5.37", "Mo -4.62 4.36 7.12", "N -3.00 3.01 7.85", "Mo -1.73 4.57 7.16", "Mo -3.00 6.01 1.00 held", "N -4.51 4.51 1.11 held", "Mo -3.00 3.00 1.22 held", "Mo -1.50 4.51 2.97 held", "N -6.01 3.00 3.09 held", "Mo -1.50 1.50 3.20 held", "Mo -3.02 3.02 5.12", "N -4.51 1.52 5.06", "Mo -2.99 -0.00 5.28", "Mo -1.47 1.58 7.07", "N -0.00 0.04 7.09", "Mo -4.31 1.48 7.10", "O 1.42 1.29 9.21", "P 0.32 2.35 9.62", "O -1.06 1.83 9.15", "O 0.69 3.77 9.12", "C 0.33 2.32 11.43", "C 1.76 2.28 12.02", "C 1.83 1.57 13.37", "C 3.27 1.32 13.83", "C 3.36 0.53 15.14", "C 4.80 0.23 15.56", "C 4.90 -0.56 16.86", "C 6.34 -0.86 17.29", "C 6.43 -1.63 18.61", "C 7.86 -1.92 19.05", "C 7.95 -2.67 20.38", "C 9.38 -2.97 20.81", "H 3.02 3.00 8.88", "H -0.27 3.16 11.82", "H -0.21 1.40 11.70", "H 2.16 3.31 12.10", "H 2.42 1.75 11.31", "H 1.31 0.59 13.29", "H 1.27 2.14 14.14", "H 3.80 2.29 13.95", "H 3.80 0.78 13.03", "H 2.81 -0.43 15.02", "H 2.85 1.07 15.95", "H 5.36 1.18 15.67", "H 5.32 -0.33 14.75", "H 4.35 -1.52 16.76", "H 4.39 -0.01 17.67", "H 6.90 0.10 17.39", "H 6.86 -1.42 16.49", "H 5.88 -2.59 18.51", "H 5.91 -1.06 19.40", "H 8.43 -0.97 19.13", "H 8.38 -2.51 18.27", "H 7.44 -2.07 21.16", "H 7.37 -3.61 20.30", "H 9.42 -3.53 21.76", "H 9.96 -2.05 20.94", "H 9.90 -3.58 20.05", "O -2.20 5.28 9.16", "P -2.69 6.64 9.64", "O -4.06 7.13 9.18", "O -1.56 7.71 9.15", "C -2.59 6.65 11.44", "C -1.14 6.45 11.92", "C -1.07 5.95 13.36", "C 0.37 5.71 13.82", "C 0.47 5.02 15.18", "C 1.91 4.73 15.60", "C 2.02 3.96 16.92", "C 3.46 3.66 17.34", "C 3.55 2.87 18.64", "C 4.99 2.58 19.08", "C 5.08 1.79 20.38", "C 6.52 1.53 20.82", "H -1.69 8.72 9.32", "H -3.03 7.59 11.82", "H -3.24 5.82 11.78", "H -0.58 7.39 11.81", "H -0.64 5.72 11.26", "H -1.63 5.00 13.44", "H -1.57 6.66 14.05", "H 0.92 6.67 13.85", "H 0.89 5.09 13.06", "H -0.09 4.06 15.14", "H -0.03 5.63 15.95", "H 2.47 5.68 15.69", "H 2.42 4.16 14.80", "H 1.46 3.00 16.82", "H 1.51 4.52 17.72", "H 4.01 4.61 17.45", "H 3.97 3.10 16.53", "H 3.00 1.91 18.53", "H 3.03 3.42 19.45", "H 5.54 3.53 19.19", "H 5.51 2.03 18.27", "H 4.54 2.33 21.18", "H 4.55 0.82 20.26", "H 6.57 0.94 21.75", "H 7.05 2.48 21.00", "H 7.08 0.99 20.04"]}, "run_times": ["rev-vdW-DF2 relaxation of a molecule in VASP, with the learned potential PET-MAD-S choosing the steps, 4 runs (43 atoms): 391 to 605 s each on 32 vCPUs (AMD EPYC, Intel Xeon).", "single points of a molecule in VASP, in rev-vdW-DF2, optB88-vdW, BEEF-vdW (43 atoms): 412 s on 32 vCPUs (AMD EPYC).", "single points of a molecule in VASP, in r²SCAN+rVV10 (43 atoms): 683 s on 32 vCPUs (AMD EPYC).", "rev-vdW-DF2 relaxation of a molecule in VASP, with the learned potential PET-MAD-S choosing the steps (2 atoms): 160 s on 8 vCPUs (AMD EPYC).", "single points of a molecule in VASP, in rev-vdW-DF2, optB88-vdW, BEEF-vdW (2 atoms): 206 s on 8 vCPUs (AMD EPYC).", "single points of a molecule in VASP, in r²SCAN+rVV10 (2 atoms): 183 s on 8 vCPUs (AMD EPYC).", "search over packings with the learned potential PET-MAD-S and D3, 6 runs (60 to 120 atoms): 715 to 1,788 s each on 32 vCPUs (AMD EPYC, Intel Xeon).", "rev-vdW-DF2 relaxation in VASP, with the learned potential PET-MAD-S choosing the steps, 4 runs (120 atoms): 5,036 to 16,476 s each on 32 vCPUs (AMD EPYC, Intel Xeon).", "rev-vdW-DF2 relaxation in VASP, with the learned potential PET-MAD-S choosing the steps, 2 runs (36 atoms): 2,984 to 4,549 s each on 16 vCPUs (AMD EPYC, Intel Xeon).", "single points in VASP, in rev-vdW-DF2, optB88-vdW, BEEF-vdW (120 atoms): 5,895 s on 32 vCPUs (Intel Xeon).", "single points in VASP, in r²SCAN+rVV10, 2 runs (36 to 120 atoms): 7,273 to 7,600 s each on 32 vCPUs (AMD EPYC).", "single points in VASP, in rev-vdW-DF2, with spin (120 atoms): 2,297 s on 32 vCPUs (AMD EPYC).", "single points in VASP, in rev-vdW-DF2, optB88-vdW, BEEF-vdW (36 atoms): 5,434 s on 16 vCPUs (AMD EPYC)."]}